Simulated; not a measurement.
{"series": "Diffusion of Pd in place of Rh, with one Rh vacancy, along grain boundaries of RhAl (CsCl type)", "what_changes": "the boundary", "about": "These values are gathered from the members' own records, and the series may have further members that aren't given here. A pair of members is compared in the methods that have both. The methods disagree on it if two put it in opposite orders, each by more than any stated margin, and it's otherwise too close to tell if one is within that margin. Signs are counted likewise. A percentage is null where the mean size is within the margin. Agreement between methods doesn't show that they're right.", "quantities": [{"quantity": "migration barrier in the easiest direction, in eV", "methods_and_checks": ["r²SCAN forms and saddles in the DFT code, from a learned potential's search, with the other methods as single points on those structures, scaled to their own lattices. They're at 0 K, with one defect in a small periodic cell. Each migration barrier counts from the lowest state in its own cell, so a boundary that binds the mover can have a higher one than the crystal and still carry more. A migration barrier leaves out the cost of forming the defect. Antisites weren't sought beside a guest, while one of the host's own defects stands for any small group that was found with that atom less or more. Too few measurements could be compared to pass or fail our migration barriers in conducting compounds. The mean error of r²SCAN was 1.56 eV for 3 loosely measured activation energies of guests in films of TiN (205% of their size, with all of ours too high). Such measurements disagree widely, and a film may have open gaps between its grains."], "members": [{"member": "Σ5 (310)[001] symmetric tilt boundary", "r²SCAN": 1.98, "PBEsol": 1.95, "RPBE": 1.74}, {"member": "Σ3 (111)[1-10] symmetric tilt boundary", "note": "For Pd in place of Rh, with one Rh vacancy, at the boundary: its route along [1-10] passes a form with an atom on another element's site, and such routes weren't sought systematically.", "r²SCAN": 2.31, "PBEsol": 2.24, "RPBE": 1.99}], "agreement": {"margin": 0.05, "all methods": {"on_each_member's_sign": {"agree": 2, "disagree": 0}, "on_each_pair's_order": {"agree": 1, "disagree": 0}}, "PBEsol against r²SCAN": {"on_each_member's_sign": {"agree": 2, "disagree": 0}, "on_each_pair's_order": {"agree": 1, "disagree": 0}, "mean_difference": -0.05, "mean_absolute_difference_as_percent_of_the_mean_size": 2.3, "mean_absolute_difference_in_changes_between_members_as_percent_of_their_mean_size": 12.1}, "RPBE against r²SCAN": {"on_each_member's_sign": {"agree": 2, "disagree": 0}, "on_each_pair's_order": {"agree": 1, "disagree": 0}, "mean_difference": -0.28, "mean_absolute_difference_as_percent_of_the_mean_size": 13.1, "mean_absolute_difference_in_changes_between_members_as_percent_of_their_mean_size": 24.2}}}, {"quantity": "segregation energy of the lowest state, in eV (negative where it's bound)", "methods_and_checks": ["r²SCAN forms and saddles in the DFT code, from a learned potential's search, with the other methods as single points on those structures, scaled to their own lattices. They're at 0 K, with one defect in a small periodic cell. Each migration barrier counts from the lowest state in its own cell, so a boundary that binds the mover can have a higher one than the crystal and still carry more. A migration barrier leaves out the cost of forming the defect. Antisites weren't sought beside a guest, while one of the host's own defects stands for any small group that was found with that atom less or more. Too few measurements could be compared to pass or fail our migration barriers in conducting compounds. The mean error of r²SCAN was 1.56 eV for 3 loosely measured activation energies of guests in films of TiN (205% of their size, with all of ours too high). Such measurements disagree widely, and a film may have open gaps between its grains. "], "members": [{"member": "Σ5 (310)[001] symmetric tilt boundary", "r²SCAN": -0.93, "PBEsol": -0.89, "RPBE": -0.87}, {"member": "Σ3 (111)[1-10] symmetric tilt boundary", "note": "For Pd in place of Rh, with one Rh vacancy, at the boundary: its route along [1-10] passes a form with an atom on another element's site, and such routes weren't sought systematically.", "r²SCAN": -0.74, "PBEsol": -0.72, "RPBE": -0.67}], "agreement": {"margin": 0.05, "all methods": {"on_each_member's_sign": {"agree": 2, "disagree": 0}, "on_each_pair's_order": {"agree": 1, "disagree": 0}}, "PBEsol against r²SCAN": {"on_each_member's_sign": {"agree": 2, "disagree": 0}, "on_each_pair's_order": {"agree": 1, "disagree": 0}, "mean_difference": 0.03, "mean_absolute_difference_as_percent_of_the_mean_size": 3.6, "mean_absolute_difference_in_changes_between_members_as_percent_of_their_mean_size": 10.5}, "RPBE against r²SCAN": {"on_each_member's_sign": {"agree": 2, "disagree": 0}, "on_each_pair's_order": {"agree": 1, "disagree": 0}, "mean_difference": 0.065, "mean_absolute_difference_as_percent_of_the_mean_size": 7.8, "mean_absolute_difference_in_changes_between_members_as_percent_of_their_mean_size": 5.3}}}, {"quantity": "migration barrier in the easiest direction less the perfect crystal's, in eV", "methods_and_checks": ["r²SCAN forms and saddles in the DFT code, from a learned potential's search, with the other methods as single points on those structures, scaled to their own lattices. They're at 0 K, with one defect in a small periodic cell. Each migration barrier counts from the lowest state in its own cell, so a boundary that binds the mover can have a higher one than the crystal and still carry more. A migration barrier leaves out the cost of forming the defect. Antisites weren't sought beside a guest, while one of the host's own defects stands for any small group that was found with that atom less or more. Too few measurements could be compared to pass or fail our migration barriers in conducting compounds. The mean error of r²SCAN was 1.56 eV for 3 loosely measured activation energies of guests in films of TiN (205% of their size, with all of ours too high). Such measurements disagree widely, and a film may have open gaps between its grains."], "members": [{"member": "Σ5 (310)[001] symmetric tilt boundary", "r²SCAN": -1.65, "PBEsol": -1.62, "RPBE": -1.44}, {"member": "Σ3 (111)[1-10] symmetric tilt boundary", "note": "For Pd in place of Rh, with one Rh vacancy, at the boundary: its route along [1-10] passes a form with an atom on another element's site, and such routes weren't sought systematically.", "r²SCAN": -1.32, "PBEsol": -1.33, "RPBE": -1.19}], "agreement": {"margin": 0.05, "all methods": {"on_each_member's_sign": {"agree": 2, "disagree": 0}, "on_each_pair's_order": {"agree": 1, "disagree": 0}}, "PBEsol against r²SCAN": {"on_each_member's_sign": {"agree": 2, "disagree": 0}, "on_each_pair's_order": {"agree": 1, "disagree": 0}, "mean_difference": 0.01, "mean_absolute_difference_as_percent_of_the_mean_size": 1.3, "mean_absolute_difference_in_changes_between_members_as_percent_of_their_mean_size": 12.1}, "RPBE against r²SCAN": {"on_each_member's_sign": {"agree": 2, "disagree": 0}, "on_each_pair's_order": {"agree": 1, "disagree": 0}, "mean_difference": 0.17, "mean_absolute_difference_as_percent_of_the_mean_size": 11.4, "mean_absolute_difference_in_changes_between_members_as_percent_of_their_mean_size": 24.2}}}, {"quantity": "activation energy of that mover's dilute flux in the easiest direction less the perfect crystal's, in eV (with the segregation energy counted)", "methods_and_checks": ["r²SCAN forms and saddles in the DFT code, from a learned potential's search, with the other methods as single points on those structures, scaled to their own lattices. They're at 0 K, with one defect in a small periodic cell. Each migration barrier counts from the lowest state in its own cell, so a boundary that binds the mover can have a higher one than the crystal and still carry more. A migration barrier leaves out the cost of forming the defect. Antisites weren't sought beside a guest, while one of the host's own defects stands for any small group that was found with that atom less or more. Too few measurements could be compared to pass or fail our migration barriers in conducting compounds. The mean error of r²SCAN was 1.56 eV for 3 loosely measured activation energies of guests in films of TiN (205% of their size, with all of ours too high). Such measurements disagree widely, and a film may have open gaps between its grains. "], "members": [{"member": "Σ5 (310)[001] symmetric tilt boundary", "r²SCAN": -2.58, "PBEsol": -2.51, "RPBE": -2.31}, {"member": "Σ3 (111)[1-10] symmetric tilt boundary", "note": "For Pd in place of Rh, with one Rh vacancy, at the boundary: its route along [1-10] passes a form with an atom on another element's site, and such routes weren't sought systematically.", "r²SCAN": -2.06, "PBEsol": -2.04, "RPBE": -1.86}], "agreement": {"margin": 0.05, "all methods": {"on_each_member's_sign": {"agree": 2, "disagree": 0}, "on_each_pair's_order": {"agree": 1, "disagree": 0}}, "PBEsol against r²SCAN": {"on_each_member's_sign": {"agree": 2, "disagree": 0}, "on_each_pair's_order": {"agree": 1, "disagree": 0}, "mean_difference": 0.045, "mean_absolute_difference_as_percent_of_the_mean_size": 1.9, "mean_absolute_difference_in_changes_between_members_as_percent_of_their_mean_size": 9.6}, "RPBE against r²SCAN": {"on_each_member's_sign": {"agree": 2, "disagree": 0}, "on_each_pair's_order": {"agree": 1, "disagree": 0}, "mean_difference": 0.235, "mean_absolute_difference_as_percent_of_the_mean_size": 10.1, "mean_absolute_difference_in_changes_between_members_as_percent_of_their_mean_size": 13.5}}}]}